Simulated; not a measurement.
{"material": "P-3m1 ZrTe₂(0001) on Pnnm Bi₂O₂S(021)", "family": "metals on semiconductors and insulators", "design": {"substrate": "Bi2O2S", "film": "ZrTe2", "fit": 1}, "method": "One abrupt interface between two stoichiometric slabs in vacuum, at 0 K, with the film strained to the substrate. Indices are on the axes of each space group's standard setting. Each crystal was relaxed beforehand in r²SCAN+rVV10 in VASP. The learned potential PET-MAD ranked its faces and endings, and with D3 chose the arrangement, and but for magnetic metals and some other magnets set the film's thinning and inner displacements and each slab's far face, which DFT holds as they are. r²SCAN+rVV10 in our DFT code (PAW, 480 eV, dipole correction) relaxed up to 6 Å on each side of the interface, and the same atoms of each slab alone, for up to three pairs of endings. The values are those of the pair with the highest work of separation less the cost of its two cuts, which is the potential's less what the bare slabs gain in DFT. Band edges are those of the unstrained bulk crystals in HSE06, plus any spin–orbit shift, lined up by the atoms' potentials in each slab's middle, and followed to the interface along any field there. The spin–orbit shifts of Bi₂O₂S are HSE06's own, on that build. They're how far the whole zone's edges move, against the mean potential, when the coupling is turned on.", "check_against_measurements": {"summary": "The barriers were compared with published measurements on 249 pairs, whatever face was measured and with a pair's two barriers related by its measured gap, and were 0.45 eV off for electrons and 0.53 for holes (root mean square), with the largest misses on wide gaps. Their differences between two substrates under one metal beat predicting none, though for electrons only narrowly without the gaps of over 5 eV, but those between two metals on one substrate didn't: they were 0.44 eV off against 0.38, though 70% of those measured at 0.2 eV or more had the right sign. The works were compared with those of 62 pairs, mostly from liquid drops on ceramics or glass and then raised by 28% (the median by which the solid metals' calculated surface energies exceed their liquids' measured surface tensions), and were 0.76 J/m² too high on average, most of all on nitrides, SiC and diamond, and their differences were worse than predicting none (1.04 against 0.54 J/m²). The dipole is unchecked. Where two metals' barriers were calculated to differ by 0.65 eV or more, the measured difference was typically a third of that, so a ranking of metals is the calculation's, and may not hold in real contacts. The 25 electron barriers that were calculated at 0.6 eV or less, with 1.5 eV or more for holes, were 0.5 eV too low on average. About a fifth of the library was added after this comparison: most of its magnets, ordered alloys and semimetals, every crystal of over 24 atoms, and those with Pr, Nd or a noble gas. Eleven electron barriers with those metals, seven of them Cr's, were then 0.77 eV off, or 0.43 without Cr on BN, which was 2.2 eV too low. Three more were stopped unfinished.", "properties": {"electron barrier": {"bar": "missed, with an error in a change of substrate of 0.63 eV, against a bar of 0.40 and 1.31 for predicting no change", "least_change_taken_as_resolved": "0.65 eV"}, "hole barrier": {"bar": "missed, with an error in a change of substrate of 0.80 eV, against a bar of 0.40 and 1.71 for predicting no change", "least_change_taken_as_resolved": "0.8 eV"}}, "failed": {"a barrier's change between two metals on one substrate": "an error of 0.44 eV, against a bar of 0.40 and 0.38 for predicting no change", "work of separation": "an error in a change of 1.04 J/m², against a bar of 0.45 and 0.54 for predicting no change"}}, "known_limit": "Against measurements of liquid metals on crystals with a gap, this method's works of separation did worse than predicting no change. They are those of ideal, clean faces, and can be many times the measured ones, above all on diamond, SiC and nitrides.", "warnings": ["Nothing tests how far the two crystals would react in time, or whether this interface could be grown. Other faces, endings or oxygen contents can give very different values."], "caution": "Some of these results are doubtful; see the notes after them.", "substrate": {"formula": "Bi2O2S", "space_group": "Pnnm", "lattice_lengths_A": [3.871, 11.922, 3.836], "face": "(021)", "cells_in_the_ending": 1, "outer_planes_before_relaxing": "Bi, O₂S at 0.7 Å, Bi₂ at 1.5 Å, O₂S at 2.3 Å (the cut goes through a plane of Bi₂, and leaves it partly filled, with Bi)", "on_the_relaxed_bare_face": "each element's outermost atom lies at a depth of 0.0 Å for Bi, 0.4 Å for O and 0.6 Å for S", "hse06_gap_eV": 1.23, "r2scan_rvv10_gap_without_spin_orbit_coupling_eV": 1.17, "spin_orbit_coupling_included": true, "bare_ionisation_energy_eV": 5.45, "bare_electron_affinity_eV": 4.22}, "film": {"formula": "ZrTe2", "space_group": "P-3m1", "lattice_lengths_A": [3.989, 3.989, 6.779], "face": "(0001)", "cells_in_the_ending": 1, "outer_planes_before_relaxing": "Te, Zr at 1.8 Å", "on_the_relaxed_bare_face": "each element's outermost atom lies at a depth of 0.0 Å for Te and 1.8 Å for Zr", "note": "The lattice lengths are the unstrained crystal's, and the bare levels the strained film's.", "bare_work_function_eV": 5.01}, "fit": "4 cells of ZrTe₂(0001) on 1 of Bi₂O₂S(021), with [11-20] along [100], in 54.9 Å² and 94 atoms; the film is strained by +2.6% and −3.0% in the plane and +0.2% along its normal", "values": {"electron_barrier_eV": 0.75, "hole_barrier_eV": 0.47, "work_of_separation_J_per_m2": 0.28, "shortest_distance_across_A": 3.56, "interface_dipole_eV": 0.04}, "standard_errors": {}, "definitions": {"electron_barrier_eV": "The substrate's conduction edge less the Fermi level.", "hole_barrier_eV": "The Fermi level less the substrate's valence edge.", "work_of_separation_J_per_m2": "The energy to part the interface into two relaxed slabs, with the film still strained.", "shortest_distance_across_A": "The shortest distance between an atom of the substrate and one of the film.", "interface_dipole_eV": "How far joining raises the film's levels against the substrate's, from where a common vacuum level puts them."}, "search": ["the learned potential PET-MAD, with D3's dispersion, relaxed 32 placings, and has a work of separation of 0.34 J/m² for this one", "Bi₂O₂S ends, before relaxing and in one cell of its face, in Bi, O₂S at 0.7 Å, Bi₂ at 1.5 Å, O₂S at 2.3 Å (the cut goes through a plane of Bi₂, and leaves it partly filled, with Bi)", "ZrTe₂ ends, before relaxing and in one cell of its face, in Te, Zr at 1.8 Å"], "other_endings": [], "bonding": "shortest distance across 3.56 Å (Te–Bi, the film's atom first); contacts within 1.17 times their covalent radii and 0.7 Å of both atoms' shortest: none", "structure": {"cell_A": [[3.871, 0.0, 0.0], [0.0, 14.176, 0.0], [0.0, 0.0, 50.4]], "symbols": "Bi O S O Bi Bi O S O Bi Bi O S O Bi Bi O S O Bi Bi O S O Bi Bi O S O Bi Bi O S O Bi Bi O S O Bi Bi O S O Bi Bi O S O Bi Bi O S O Bi Bi O S O Bi Bi O S O Bi Bi O S O Bi Te Zr Te Te Zr Te Te Zr Te Te Zr Te Te Zr Te Te Zr Te Te Zr Te Te Zr Te", "substrate_atoms": 70, "positions_from_the_learned_potential_A": [[0.03, 5.68, 7.68], [2.13, 4.41, 8.09], [2.17, 7.66, 8.32], [1.7, 11.39, 8.39], [3.38, 10.32, 9.1], [1.69, 13.44, 9.29], [3.65, 12.47, 9.91], [0.04, 1.79, 9.99], [0.18, 5.29, 9.79], [2.15, 3.99, 10.19], [0.27, 7.28, 10.88], [2.17, 6.3, 11.56], [2.08, 9.87, 11.46], [1.72, 13.4, 11.48], [3.58, 12.42, 12.25], [1.51, 1.49, 12.46], [3.65, 0.26, 13.14], [0.0, 3.8, 13.15], [0.22, 7.33, 13.15], [2.25, 6.27, 13.84], [0.31, 9.45, 14.07], [2.16, 8.39, 14.76], [1.94, 11.92, 14.76], [1.71, 1.28, 14.77], [3.56, 0.22, 15.45], [1.62, 3.4, 15.69], [3.65, 2.34, 16.37], [0.0, 5.87, 16.37], [0.22, 9.41, 16.38], [2.25, 8.35, 17.06], [0.31, 11.53, 17.3], [2.16, 10.46, 17.98], [1.94, 14.0, 17.99], [1.71, 3.36, 17.99], [3.56, 2.3, 18.68], [1.62, 5.48, 18.91], [3.65, 4.41, 19.59], [0.0, 7.95, 19.6], [0.22, 11.49, 19.61], [2.25, 10.42, 20.29], [0.31, 13.6, 20.52], [2.16, 12.54, 21.21], [1.94, 1.9, 21.21], [1.71, 5.43, 21.22], [3.56, 4.37, 21.9], [1.62, 7.55, 22.14], [3.65, 6.49, 22.82], [0.0, 10.03, 22.83], [0.22, 13.56, 22.83], [2.25, 12.5, 23.51], [0.31, 1.5, 23.75], [2.16, 0.42, 24.38], [1.92, 4.01, 24.34], [1.73, 7.5, 24.41], [3.49, 6.3, 25.14], [1.66, 9.52, 25.35], [3.67, 8.53, 26.09], [0.23, 12.07, 26.12], [0.23, 1.48, 26.0], [2.17, 0.41, 26.7], [0.22, 3.66, 27.24], [2.11, 2.49, 27.66], [1.88, 6.06, 27.51], [1.73, 9.43, 27.68], [3.65, 8.38, 28.29], [1.48, 11.51, 28.57], [3.64, 10.48, 29.22], [0.24, 0.09, 29.07], [0.18, 3.32, 29.36], [2.0, 2.11, 29.82], [0.08, 3.62, 42.72], [2.01, 2.41, 40.95], [2.02, 4.73, 39.18], [0.08, 3.6, 36.02], [2.01, 2.32, 34.33], [2.01, 4.57, 32.41], [2.01, 7.16, 42.72], [0.08, 5.95, 40.95], [0.08, 8.28, 39.18], [2.01, 7.09, 35.87], [0.07, 5.85, 34.12], [0.07, 8.14, 32.28], [0.08, 10.71, 42.72], [2.01, 9.5, 40.95], [2.02, 11.82, 39.18], [0.07, 10.52, 35.87], [2.0, 9.38, 34.04], [2.0, 11.76, 32.34], [2.01, 0.08, 42.72], [0.08, 13.04, 40.95], [0.08, 1.19, 39.18], [2.0, 14.09, 35.97], [0.07, 12.86, 34.2], [0.08, 1.1, 32.58]], "relaxed_positions_A": [[0.03, 5.68, 7.68], [2.13, 4.41, 8.09], [2.17, 7.66, 8.32], [1.7, 11.39, 8.39], [3.38, 10.32, 9.1], [1.69, 13.44, 9.29], [3.65, 12.47, 9.91], [0.04, 1.79, 9.99], [0.18, 5.29, 9.79], [2.15, 3.99, 10.19], [0.27, 7.28, 10.88], [2.17, 6.3, 11.56], [2.08, 9.87, 11.46], [1.72, 13.4, 11.48], [3.58, 12.42, 12.25], [1.51, 1.49, 12.46], [3.65, 0.26, 13.14], [0.0, 3.8, 13.15], [0.22, 7.33, 13.15], [2.25, 6.27, 13.84], [0.31, 9.45, 14.07], [2.16, 8.39, 14.76], [1.94, 11.92, 14.76], [1.71, 1.28, 14.77], [3.56, 0.22, 15.45], [1.62, 3.4, 15.69], [3.65, 2.34, 16.37], [0.0, 5.87, 16.37], [0.22, 9.41, 16.38], [2.25, 8.35, 17.06], [0.31, 11.53, 17.3], [2.16, 10.46, 17.98], [1.94, 14.0, 17.99], [1.71, 3.36, 17.99], [3.56, 2.3, 18.68], [1.62, 5.48, 18.91], [3.65, 4.41, 19.59], [0.0, 7.95, 19.6], [0.22, 11.49, 19.61], [2.25, 10.42, 20.29], [0.31, 13.6, 20.52], [2.16, 12.54, 21.21], [1.94, 1.9, 21.21], [1.71, 5.43, 21.22], [3.56, 4.37, 21.9], [1.62, 7.55, 22.14], [3.65, 6.49, 22.82], [0.0, 10.03, 22.83], [0.22, 13.56, 22.83], [2.25, 12.5, 23.51], [0.31, 1.5, 23.75], [2.16, 0.43, 24.39], [1.9, 4.04, 24.36], [1.73, 7.49, 24.42], [3.49, 6.29, 25.1], [1.66, 9.51, 25.34], [3.68, 8.53, 26.1], [0.17, 12.05, 26.17], [0.23, 1.46, 26.0], [2.19, 0.44, 26.67], [0.25, 3.73, 27.29], [2.12, 2.49, 27.68], [1.9, 6.05, 27.57], [1.73, 9.45, 27.68], [3.65, 8.41, 28.29], [1.47, 11.53, 28.54], [3.66, 10.48, 29.26], [0.22, 0.11, 29.16], [0.2, 3.35, 29.4], [2.03, 2.11, 29.81], [0.08, 3.62, 42.75], [2.01, 2.41, 40.98], [2.02, 4.74, 39.21], [0.09, 3.6, 36.08], [2.02, 2.33, 34.37], [2.02, 4.6, 32.47], [2.01, 7.17, 42.75], [0.08, 5.96, 40.98], [0.08, 8.28, 39.21], [2.02, 7.1, 35.94], [0.09, 5.86, 34.19], [0.08, 8.17, 32.35], [0.08, 10.71, 42.75], [2.01, 9.5, 40.98], [2.02, 11.82, 39.21], [0.08, 10.54, 35.94], [2.02, 9.4, 34.11], [2.02, 11.78, 32.41], [2.01, 0.08, 42.75], [0.08, 13.04, 40.98], [0.08, 1.19, 39.21], [2.02, 14.11, 36.05], [0.08, 12.9, 34.26], [0.09, 1.11, 32.63]], "largest_force_eV_per_A": 0.016}, "notes_on_the_results": {"warnings": ["Bi₂O₂S's bare levels, and so the dipole, are those of its partly filled plane, and may be far from a real surface's. So may the line-up, where the crystals hardly bond.", "ZrTe₂ has few states at its Fermi level, which its faces, strain or doping can therefore move, and it's calculated without spin–orbit coupling.", "The comparison with measurements had no search of the whole zone, and took every spin–orbit shift from r²SCAN, so it doesn't test how the edges of Bi₂O₂S are found here."]}, "run_times": ["structure search with the learned potential PET-MAD and D3 (94 atoms): 193 s on 16 vCPUs (AMD EPYC).", "r²SCAN+rVV10 potentials and edges of a bulk crystal in our DFT code (10 atoms): 5 s on 16 vCPUs (AMD EPYC).", "HSE06 band edges of a bulk crystal in our DFT code (10 atoms): 12 s on 16 vCPUs (AMD EPYC).", "r²SCAN+rVV10 relaxation of a slab in our DFT code, 3 runs (24 to 94 atoms): 31 to 249 s each on 16 vCPUs (AMD EPYC, Intel Xeon).", "r²SCAN+rVV10 single point of a slab in our DFT code (94 atoms): 202 s on 60 vCPUs (AMD EPYC).", "r²SCAN+rVV10 single point of a slab in our DFT code, 2 runs (24 to 70 atoms): 83 to 224 s each on 16 vCPUs (Intel Xeon).", "HSE06 band edges of Bi₂O₂S, at listed points and over the zone, in our DFT code (10 atoms): 16 s on 16 vCPUs (AMD EPYC).", "HSE06 band edges of Bi₂O₂S over the zone, without and with spin–orbit coupling, each started from r²SCAN, in our DFT code (10 atoms): 203 s on 16 vCPUs (Intel Xeon)."]}